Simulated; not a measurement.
{"material": "Fm-3m Ba₂MgWO₆(110) on P-4m2 InGaAs₂(112) [zincblende (110)]", "family": "junctions of semiconductors and insulators", "design": {"substrate": "InGaAs2", "film": "Ba2MgWO6", "fit": 1}, "method": "One abrupt interface between two stoichiometric slabs in vacuum, at 0 K, with the film strained to the substrate. Indices are on the axes of each space group's standard setting. Each crystal was relaxed beforehand in r²SCAN+rVV10 in VASP. The learned potential PET-MAD ranked its faces and endings, and with D3 chose the arrangement, and but for magnetic metals and some other magnets set the film's thinning and inner displacements and each slab's far face, which DFT holds as they are. r²SCAN+rVV10 in our DFT code (PAW, 480 eV, dipole correction) relaxed up to 6 Å on each side of the interface, and the same atoms of each slab alone, for up to three pairs of endings. The values are those of the pair with the highest work of separation less the cost of its two cuts, which is the potential's less what the bare slabs gain in DFT. Band edges are those of the unstrained bulk crystals in HSE06, plus any spin–orbit shift from r²SCAN in VASP, lined up by the atoms' potentials in each slab's middle, and followed to the interface along any field there.", "check_against_measurements": {"summary": "The valence offsets were compared with published measurements on 103 pairs, whatever face was measured, and the conduction offsets on 40, many of them derived from measured gaps. They were 0.91 and 0.93 eV off (root mean square). Half of the valence offsets were within 0.38 eV, but 19 missed by over 1 eV, and the worst by 3.9 eV. Sorted afterwards, those with a face that is said to be made neutral by a partly filled plane, or with a warning of a field, did no better than predicting no change, and those with a gap of over 6 eV were about 1.2 eV off. The work and the dipole are unchecked. About a fifth of the library was added after this comparison: most of its magnets, ordered alloys and semimetals, every crystal of over 24 atoms, and those with Pr, Nd or a noble gas.", "properties": {"valence offset": {"bar": "missed, with a mean error in a change of 0.92 eV, against a bar of 0.35 and 1.76 for predicting no change", "least_change_taken_as_resolved": "0.95 eV"}, "conduction offset": {"bar": "missed, with a mean error in a change of 0.70 eV, against a bar of 0.35 and 1.42 for predicting no change", "least_change_taken_as_resolved": "0.95 eV"}}}, "known_limit": "Our DFT code often warns that a k-mesh, which is shifted off Γ, lacks the crystal's symmetry. For 107 bulk crystals with that warning, the HSE06 gaps were within 0.1 eV of VASP's. Its effect on the slabs is untested.", "warnings": ["InGaAs₂ is a small ordered cell, which stands for a crystal whose mixed atoms are usually disordered. Its gap and band edges may differ from a random one's by a few tenths of an eV.", "Nothing tests how far the two crystals would react in time, or whether this interface could be grown. Other faces, endings or oxygen contents can give very different values."], "caution": "Some of these results are doubtful; see the notes after them.", "substrate": {"formula": "InGaAs2", "space_group": "P-4m2", "lattice_lengths_A": [4.129, 4.129, 5.929], "face": "(112)", "cells_in_the_ending": 1, "outer_planes_before_relaxing": "InGaAs₂, InGaAs₂ at 2.2 Å", "on_the_relaxed_bare_face": "each element's outermost atom lies at a depth of 0.0 Å for As, 0.7 Å for In and 0.8 Å for Ga", "hse06_gap_eV": 0.56, "r2scan_rvv10_gap_without_spin_orbit_coupling_eV": 0.33, "spin_orbit_coupling_included": true, "bare_ionisation_energy_eV": 5.05, "bare_electron_affinity_eV": 4.49}, "film": {"formula": "Ba2MgWO6", "space_group": "Fm-3m", "lattice_lengths_A": [8.076, 8.076, 8.076], "face": "(110)", "cells_in_the_ending": 1, "outer_planes_before_relaxing": "O₂, Ba₂MgWO₂ at 1.4 Å, O₄ at 2.8 Å (the cut goes through a plane of O₄, and leaves it partly filled, with O₂)", "on_the_relaxed_bare_face": "each element's outermost atom lies at a depth of 0.0 Å for O, 1.1 Å for W, 1.3 Å for Ba and 1.6 Å for Mg", "note": "The lattice lengths are the unstrained crystal's, and the bare levels the strained film's.", "hse06_gap_eV": 4.29, "r2scan_rvv10_gap_without_spin_orbit_coupling_eV": 3.31, "spin_orbit_coupling_included": true, "bare_ionisation_energy_eV": 7.05, "bare_electron_affinity_eV": 2.76}, "fit": "1 cell of Ba₂MgWO₆(110) on 1 of InGaAs₂(112), with [1-10] along [1-10], in 48.6 Å² and 114 atoms; the film is strained by +3.0% and +2.2% in the plane and −1.3% along its normal", "values": {"valence_offset_eV": -3.2, "conduction_offset_eV": 0.53, "work_of_separation_J_per_m2": 0.72, "shortest_distance_across_A": 2.18, "interface_dipole_eV": -1.2, "alignment": "straddling (type I), with the lower conduction edge in InGaAs₂ and the higher valence edge in InGaAs₂"}, "standard_errors": {}, "definitions": {"valence_offset_eV": "The film's valence edge less the substrate's.", "conduction_offset_eV": "The film's conduction edge less the substrate's.", "work_of_separation_J_per_m2": "The energy to part the interface into two relaxed slabs, with the film still strained.", "shortest_distance_across_A": "The shortest distance between an atom of the substrate and one of the film.", "interface_dipole_eV": "How far joining raises the film's levels against the substrate's, from where a common vacuum level puts them."}, "search": ["the learned potential PET-MAD, with D3's dispersion, relaxed 32 placings, and has a work of separation of 0.73 J/m² for this one", "InGaAs₂ ends, before relaxing and in one cell of its face, in InGaAs₂, InGaAs₂ at 2.2 Å", "Ba₂MgWO₆ ends, before relaxing and in one cell of its face, in O₂, Ba₂MgWO₂ at 1.4 Å, O₄ at 2.8 Å (the cut goes through a plane of O₄, and leaves it partly filled, with O₂)", "InGaAs₂'s indices are on its ordered cell's axes, and its (112) is the (110) face of its parent zincblende"], "other_endings": [], "bonding": "shortest distance across 2.18 Å (O–In, the film's atom first); contacts within 1.17 times their covalent radii and 0.7 Å of both atoms' shortest: O–In 2.1 per nm² at 2.18 Å, Ba–As 4.1 per nm² at 3.55–3.60 Å", "structure": {"cell_A": [[5.839, 0.0, 0.0], [0.0, 8.321, 0.0], [0.0, 0.0, 56.0]], "symbols": "As In Ga As As In Ga As As In Ga As As In Ga As As In Ga As As In Ga As As In Ga As As In Ga As As In Ga As As In Ga As As In Ga As O O Ba Ba Mg W O O O O O O Ba Ba Mg W O O O O O O Ba Ba Mg W O O O O O O Ba Ba Mg W O O O O O O Ba Ba Mg W O O O O O O Ba Ba Mg W O O O O O O Ba Ba Mg W O O O O", "substrate_atoms": 44, "positions_from_the_learned_potential_A": [[4.31, 1.68, 6.75], [5.43, 3.92, 7.49], [5.42, 8.0, 7.56], [4.08, 6.08, 6.91], [1.47, 7.96, 9.09], [2.94, 1.8, 9.03], [2.93, 5.97, 9.1], [1.48, 3.97, 9.26], [4.37, 5.92, 11.14], [5.82, 8.09, 11.26], [5.82, 3.9, 11.26], [4.33, 1.92, 11.29], [1.46, 3.85, 13.23], [2.92, 6.02, 13.32], [2.92, 1.86, 13.32], [1.46, 8.18, 13.4], [4.38, 1.8, 15.31], [5.84, 3.97, 15.4], [-0.0, 8.13, 15.4], [4.38, 6.13, 15.48], [1.46, 8.08, 17.39], [2.92, 1.92, 17.48], [2.92, 6.08, 17.48], [1.46, 4.09, 17.56], [4.38, 6.03, 19.47], [-0.0, 8.19, 19.56], [5.84, 4.03, 19.56], [4.38, 2.04, 19.64], [1.46, 3.98, 21.55], [2.92, 6.15, 21.64], [2.92, 1.98, 21.64], [1.46, 8.31, 21.72], [4.33, 1.9, 23.67], [5.79, 4.06, 23.67], [0.02, 8.27, 23.74], [4.39, 6.27, 23.78], [1.41, 8.19, 25.8], [2.96, 1.98, 25.95], [2.91, 6.23, 25.77], [1.52, 4.18, 25.75], [4.09, 5.98, 27.88], [5.57, 8.16, 27.87], [5.46, 4.15, 27.21], [4.42, 2.22, 28.16], [3.9, 8.0, 49.25], [0.89, 8.0, 49.25], [2.4, 1.52, 47.98], [2.4, 6.15, 47.98], [5.32, 3.84, 47.67], [5.32, 8.0, 48.15], [5.32, 5.97, 47.98], [5.32, 1.7, 47.98], [0.88, 8.0, 46.61], [3.92, 8.0, 46.61], [1.08, 3.83, 46.6], [3.72, 3.83, 46.6], [5.32, 6.01, 45.21], [5.32, 1.66, 45.21], [2.4, 8.0, 45.18], [2.4, 3.84, 45.16], [2.4, 1.9, 45.17], [2.4, 5.77, 45.18], [3.78, 3.84, 43.83], [1.02, 3.84, 43.83], [3.94, 8.0, 43.73], [0.86, 8.0, 43.73], [2.4, 1.75, 42.37], [2.4, 5.92, 42.37], [5.32, 3.84, 42.37], [5.32, 8.0, 42.37], [5.32, 6.06, 42.37], [5.32, 1.61, 42.37], [0.86, 8.0, 41.01], [3.94, 8.0, 41.01], [1.02, 3.84, 40.91], [3.78, 3.83, 40.91], [5.32, 5.91, 39.55], [5.32, 1.76, 39.55], [2.4, 8.0, 39.55], [2.4, 3.84, 39.55], [2.4, 1.9, 39.55], [2.4, 5.77, 39.55], [3.78, 3.84, 38.19], [1.02, 3.84, 38.19], [3.94, 8.0, 38.09], [0.86, 8.0, 38.09], [2.4, 1.75, 36.73], [2.4, 5.92, 36.74], [5.32, 3.84, 36.73], [5.32, 8.0, 36.73], [5.32, 6.06, 36.73], [5.32, 1.61, 36.74], [0.86, 8.0, 35.38], [3.94, 8.0, 35.38], [1.01, 3.84, 35.21], [3.79, 3.83, 35.19], [5.33, 5.95, 33.92], [5.33, 1.72, 33.94], [2.41, 7.99, 33.92], [2.39, 3.84, 33.87], [2.39, 1.91, 33.87], [2.41, 5.77, 33.89], [3.69, 3.83, 32.43], [1.05, 3.86, 32.45], [3.97, 7.99, 32.56], [0.95, 7.97, 32.45], [2.36, 1.61, 31.02], [2.39, 6.11, 31.0], [5.29, 3.84, 31.34], [5.29, 8.01, 31.13], [5.32, 6.01, 31.17], [5.38, 1.65, 31.25], [0.78, 8.01, 29.75], [3.89, 8.07, 29.96]], "relaxed_positions_A": [[4.31, 1.68, 6.75], [5.43, 3.92, 7.49], [5.42, 8.0, 7.56], [4.08, 6.08, 6.91], [1.47, 7.96, 9.09], [2.94, 1.8, 9.03], [2.93, 5.97, 9.1], [1.48, 3.97, 9.26], [4.37, 5.92, 11.14], [5.82, 8.09, 11.26], [5.82, 3.9, 11.26], [4.33, 1.92, 11.29], [1.46, 3.85, 13.23], [2.92, 6.02, 13.32], [2.92, 1.86, 13.32], [1.46, 8.18, 13.4], [4.38, 1.8, 15.31], [5.84, 3.97, 15.4], [0.0, 8.13, 15.4], [4.38, 6.13, 15.48], [1.46, 8.08, 17.39], [2.92, 1.92, 17.48], [2.92, 6.08, 17.48], [1.46, 4.09, 17.56], [4.38, 6.03, 19.47], [0.0, 8.19, 19.56], [5.84, 4.03, 19.56], [4.38, 2.04, 19.64], [1.46, 3.98, 21.55], [2.92, 6.15, 21.64], [2.92, 1.98, 21.64], [1.46, 8.31, 21.72], [4.33, 1.9, 23.68], [5.79, 4.06, 23.66], [0.03, 8.28, 23.74], [4.4, 6.28, 23.78], [1.42, 8.19, 25.79], [2.95, 2.0, 25.94], [2.92, 6.23, 25.77], [1.52, 4.2, 25.76], [4.09, 6.0, 27.89], [5.56, 8.18, 27.83], [5.46, 4.18, 27.22], [4.41, 2.24, 28.16], [3.9, 7.97, 49.25], [0.89, 7.97, 49.26], [2.4, 1.5, 47.99], [2.4, 6.13, 47.99], [5.32, 3.82, 47.68], [5.32, 7.98, 48.15], [5.31, 5.95, 47.98], [5.31, 1.68, 47.99], [0.87, 7.97, 46.61], [3.92, 7.98, 46.61], [1.07, 3.81, 46.61], [3.72, 3.81, 46.61], [5.32, 5.99, 45.22], [5.32, 1.64, 45.22], [2.4, 7.98, 45.19], [2.4, 3.81, 45.17], [2.39, 1.88, 45.18], [2.4, 5.75, 45.18], [3.78, 3.81, 43.84], [1.01, 3.82, 43.84], [3.93, 7.97, 43.74], [0.86, 7.97, 43.74], [2.4, 1.73, 42.38], [2.4, 5.9, 42.38], [5.32, 3.81, 42.38], [5.32, 7.97, 42.38], [5.32, 6.04, 42.38], [5.32, 1.59, 42.38], [0.86, 7.97, 41.02], [3.93, 7.98, 41.02], [1.01, 3.81, 40.92], [3.78, 3.81, 40.92], [5.32, 5.89, 39.56], [5.32, 1.74, 39.56], [2.4, 7.98, 39.56], [2.4, 3.81, 39.56], [2.4, 1.88, 39.56], [2.4, 5.75, 39.56], [3.78, 3.81, 38.2], [1.01, 3.82, 38.2], [3.93, 7.97, 38.1], [0.86, 7.97, 38.1], [2.4, 1.73, 36.74], [2.4, 5.9, 36.74], [5.32, 3.81, 36.74], [5.32, 7.97, 36.74], [5.32, 6.04, 36.74], [5.32, 1.59, 36.74], [0.86, 7.97, 35.38], [3.93, 7.98, 35.38], [1.01, 3.81, 35.23], [3.79, 3.81, 35.22], [5.33, 5.93, 33.92], [5.32, 1.69, 33.94], [2.41, 7.97, 33.92], [2.39, 3.82, 33.89], [2.39, 1.89, 33.9], [2.4, 5.75, 33.92], [3.7, 3.82, 32.45], [1.05, 3.84, 32.47], [3.99, 7.96, 32.59], [0.96, 7.95, 32.45], [2.36, 1.59, 31.04], [2.37, 6.07, 31.0], [5.28, 3.79, 31.34], [5.28, 7.98, 31.13], [5.32, 6.0, 31.18], [5.37, 1.64, 31.26], [0.75, 8.0, 29.74], [3.87, 8.05, 30.0]], "largest_force_eV_per_A": 0.035}, "notes_on_the_results": {"warnings": ["In the slab of Ba₂MgWO₆, the elements' potentials have shifted from the bulk's by amounts that differ by 0.30 eV, and their mean places its edges.", "Ba₂MgWO₆'s bare levels, and so the dipole, are those of its partly filled plane, and may be far from a real surface's. So may the line-up, where the crystals hardly bond."]}, "run_times": ["structure search with the learned potential PET-MAD and D3 (114 atoms): 298 s on 16 vCPUs (AMD EPYC).", "r²SCAN+rVV10 potentials and edges of a bulk crystal in our DFT code, 2 runs (4 to 10 atoms): 6 to 14 s each on 16 vCPUs (AMD EPYC).", "HSE06 band edges of a bulk crystal in our DFT code, 2 runs (4 to 10 atoms): 7 to 14 s each on 16 vCPUs (AMD EPYC).", "r²SCAN+rVV10 relaxation of a slab in our DFT code, 3 runs (44 to 114 atoms): 93 to 608 s each on 16 vCPUs (AMD EPYC, Intel Xeon).", "r²SCAN+rVV10 single point of a slab in our DFT code, 3 runs (44 to 114 atoms): 55 to 344 s each on 16 vCPUs (Intel Xeon)."]}